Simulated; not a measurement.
{"material": "Im-3m Ta(110) on R-3m CuInO₂(01-12)", "family": "metals on semiconductors and insulators", "design": {"substrate": "CuInO2", "film": "Ta", "fit": 1}, "method": "One abrupt interface between two stoichiometric slabs in vacuum, at 0 K, with the film strained to the substrate. Indices are on the axes of each space group's standard setting. Each crystal was relaxed beforehand in r²SCAN+rVV10 in VASP. The learned potential PET-MAD ranked its faces and endings, and with D3 chose the arrangement, and but for magnetic metals and some other magnets set the film's thinning and inner displacements and each slab's far face, which DFT holds as they are. r²SCAN+rVV10 in our DFT code (PAW, 480 eV, dipole correction) relaxed up to 6 Å on each side of the interface, and the same atoms of each slab alone, for up to three pairs of endings. The values are those of the pair with the highest work of separation less the cost of its two cuts, which is the potential's less what the bare slabs gain in DFT. Band edges are those of the unstrained bulk crystals in HSE06, plus any spin–orbit shift from r²SCAN in VASP, lined up by the atoms' potentials in each slab's middle, and followed to the interface along any field there.", "check_against_measurements": {"summary": "The barriers were compared with published measurements on 249 pairs, whatever face was measured and with a pair's two barriers related by its measured gap, and were 0.45 eV off for electrons and 0.53 for holes (root mean square), with the largest misses on wide gaps. Their differences between two substrates under one metal beat predicting none, though for electrons only narrowly without the gaps of over 5 eV, but those between two metals on one substrate didn't: they were 0.44 eV off against 0.38, though 70% of those measured at 0.2 eV or more had the right sign. The works were compared with those of 62 pairs, mostly from liquid drops on ceramics or glass and then raised by 28% (the median by which the solid metals' calculated surface energies exceed their liquids' measured surface tensions), and were 0.76 J/m² too high on average, most of all on nitrides, SiC and diamond, and their differences were worse than predicting none (1.04 against 0.54 J/m²). The dipole is unchecked. Where two metals' barriers were calculated to differ by 0.65 eV or more, the measured difference was typically a third of that, so a ranking of metals is the calculation's, and may not hold in real contacts. The 25 electron barriers that were calculated at 0.6 eV or less, with 1.5 eV or more for holes, were 0.5 eV too low on average. About a fifth of the library was added after this comparison: most of its magnets, ordered alloys and semimetals, every crystal of over 24 atoms, and those with Pr, Nd or a noble gas. Eleven electron barriers with those metals, seven of them Cr's, were then 0.77 eV off, or 0.43 without Cr on BN, which was 2.2 eV too low. Three more were stopped unfinished.", "properties": {"electron barrier": {"bar": "missed, with an error in a change of substrate of 0.63 eV, against a bar of 0.40 and 1.31 for predicting no change", "least_change_taken_as_resolved": "0.65 eV"}, "hole barrier": {"bar": "missed, with an error in a change of substrate of 0.80 eV, against a bar of 0.40 and 1.71 for predicting no change", "least_change_taken_as_resolved": "0.8 eV"}}, "failed": {"a barrier's change between two metals on one substrate": "an error of 0.44 eV, against a bar of 0.40 and 0.38 for predicting no change", "work of separation": "an error in a change of 1.04 J/m², against a bar of 0.45 and 0.54 for predicting no change"}}, "known_limit": "Against measurements of liquid metals on crystals with a gap, this method's works of separation did worse than predicting no change. They are those of ideal, clean faces, and can be many times the measured ones, above all on diamond, SiC and nitrides. Our DFT code often warns that a k-mesh, which is shifted off Γ, lacks the crystal's symmetry. For 107 bulk crystals with that warning, the HSE06 gaps were within 0.1 eV of VASP's. Its effect on the slabs is untested.", "warnings": ["Nothing tests how far the two crystals would react in time, or whether this interface could be grown. Other faces, endings or oxygen contents can give very different values."], "caution": "Some of these results are doubtful; see the notes after them.", "substrate": {"formula": "CuInO2", "space_group": "R-3m", "lattice_lengths_A": [3.299, 3.299, 17.358], "face": "(01-12)", "cells_in_the_ending": 1, "outer_planes_before_relaxing": "O, CuIn at 0.6 Å, O at 1.1 Å, O at 2.7 Å", "on_the_relaxed_bare_face": "each element's outermost atom lies at a depth of 0.0 Å for O, 0.6 Å for Cu and 0.6 Å for In", "hse06_gap_eV": 1.69, "r2scan_rvv10_gap_without_spin_orbit_coupling_eV": 0.66, "spin_orbit_coupling_included": true, "bare_ionisation_energy_eV": 5.67, "bare_electron_affinity_eV": 3.99}, "film": {"formula": "Ta", "space_group": "Im-3m", "lattice_lengths_A": [3.294, 3.294, 3.294], "face": "(110)", "cells_in_the_ending": 1, "outer_planes_before_relaxing": "Ta, Ta at 2.3 Å", "note": "The lattice lengths are the unstrained crystal's, and the bare levels the strained film's.", "bare_work_function_eV": 4.97}, "fit": "8 cells of Ta(110) on 3 of CuInO₂(01-12), with [001] along [2-1-10], in 60.3 Å² and 148 atoms; the film is strained by +0.2% and −1.9% in the plane and +0.9% along its normal", "values": {"electron_barrier_eV": 0.15, "hole_barrier_eV": 1.53, "work_of_separation_J_per_m2": 2.94, "shortest_distance_across_A": 2.04, "interface_dipole_eV": 0.83}, "standard_errors": {"electron_barrier_eV": 0.2, "hole_barrier_eV": 0.2, "interface_dipole_eV": 0.2}, "definitions": {"electron_barrier_eV": "The substrate's conduction edge less the Fermi level.", "hole_barrier_eV": "The Fermi level less the substrate's valence edge.", "work_of_separation_J_per_m2": "The energy to part the interface into two relaxed slabs, with the film still strained.", "shortest_distance_across_A": "The shortest distance between an atom of the substrate and one of the film.", "interface_dipole_eV": "How far joining raises the film's levels against the substrate's, from where a common vacuum level puts them.", "standard_errors": "Rough allowances for tied endings, a field in a slab, charge in r²SCAN's bands or a semimetal's gap on the k-mesh. They aren't statistical, and leave out the method's own error."}, "search": ["the learned potential PET-MAD, with D3's dispersion, relaxed 32 placings, and has a work of separation of 2.88 J/m² for this one", "CuInO₂ ends, before relaxing and in one cell of its face, in O, CuIn at 0.6 Å, O at 1.1 Å, O at 2.7 Å"], "other_endings": [], "bonding": "shortest distance across 2.04 Å (Ta–O, the film's atom first); contacts within 1.17 times their covalent radii and 0.7 Å of both atoms' shortest: Ta–O 11.6 per nm² at 2.04–2.27 Å, Ta–Cu 10.0 per nm² at 2.61–3.17 Å, Ta–In 5.0 per nm² at 3.00–3.24 Å", "structure": {"cell_A": [[3.299, 0.0, 0.0], [0.0, 18.274, 0.0], [0.0, 0.0, 48.0]], "symbols": "O Cu In O O Cu In O O Cu In O O Cu In O O Cu In O O Cu In O O Cu In O O Cu In O O Cu In O O Cu In O O Cu In O O Cu In O O Cu In O O Cu In O O Cu In O O Cu In O O Cu In O O Cu In O O Cu In O O Cu In O O Cu In O O Cu In O O Cu In O O Cu In O O Cu In O O Cu In O O Cu In O Ta Ta Ta Ta Ta Ta Ta Ta Ta Ta Ta Ta Ta Ta Ta Ta Ta Ta Ta Ta Ta Ta Ta Ta Ta Ta Ta Ta Ta Ta Ta Ta Ta Ta Ta Ta Ta Ta Ta Ta", "substrate_atoms": 108, "positions_from_the_learned_potential_A": [[3.3, 0.64, 6.91], [0.0, 5.0, 7.51], [1.65, 1.77, 7.51], [0.0, 3.21, 7.93], [1.65, 1.6, 9.66], [1.65, 5.95, 10.22], [3.3, 2.92, 10.12], [1.65, 4.2, 10.72], [3.3, 2.47, 12.27], [3.3, 0.73, 12.84], [1.65, 3.78, 12.84], [3.3, 5.08, 13.41], [1.65, 3.36, 14.98], [1.65, 1.62, 15.55], [3.3, 4.67, 15.55], [1.65, 5.98, 16.13], [3.3, 4.26, 17.7], [3.3, 2.52, 18.27], [1.65, 5.56, 18.27], [3.3, 0.78, 18.84], [1.65, 5.15, 20.41], [1.65, 3.41, 20.98], [3.3, 0.37, 20.98], [1.65, 1.67, 21.56], [3.3, 6.04, 23.12], [3.3, 4.3, 23.7], [1.65, 1.26, 23.7], [0.0, 2.57, 24.27], [1.64, 0.82, 25.83], [1.65, 5.15, 26.51], [3.29, 2.17, 26.38], [1.64, 3.42, 27.17], [3.29, 1.44, 28.37], [3.25, 18.15, 29.28], [1.65, 2.58, 29.26], [1.55, 5.26, 30.51], [3.3, 6.73, 6.91], [0.0, 11.1, 7.51], [1.65, 7.86, 7.51], [0.0, 9.3, 7.93], [1.65, 7.69, 9.66], [1.65, 12.05, 10.22], [3.3, 9.02, 10.12], [1.65, 10.3, 10.72], [3.3, 8.56, 12.27], [3.3, 6.82, 12.84], [1.65, 9.87, 12.84], [3.3, 11.17, 13.41], [1.65, 9.46, 14.98], [1.65, 7.72, 15.55], [3.3, 10.76, 15.55], [1.65, 12.07, 16.13], [3.3, 10.35, 17.7], [3.3, 8.61, 18.27], [1.65, 11.65, 18.27], [3.3, 6.87, 18.84], [1.65, 11.24, 20.41], [1.65, 9.5, 20.98], [3.3, 6.46, 20.98], [1.65, 7.76, 21.56], [3.3, 12.14, 23.12], [3.3, 10.4, 23.7], [1.65, 7.35, 23.7], [0.0, 8.66, 24.27], [1.67, 6.87, 25.85], [1.66, 11.28, 26.29], [0.02, 8.24, 26.39], [1.68, 9.57, 26.95], [0.02, 7.87, 28.47], [0.94, 6.6, 29.41], [1.67, 9.29, 29.1], [3.29, 10.7, 29.51], [3.3, 12.82, 6.91], [0.0, 17.19, 7.51], [1.65, 13.95, 7.51], [0.0, 15.39, 7.93], [1.65, 13.78, 9.66], [1.65, 18.14, 10.22], [3.3, 15.11, 10.12], [1.65, 16.39, 10.72], [3.3, 14.65, 12.27], [3.3, 12.91, 12.84], [1.65, 15.96, 12.84], [3.3, 17.27, 13.41], [1.65, 15.55, 14.98], [1.65, 13.81, 15.55], [3.3, 16.85, 15.55], [1.65, 18.16, 16.13], [3.3, 16.44, 17.7], [3.3, 14.7, 18.27], [1.65, 17.75, 18.27], [3.3, 12.96, 18.84], [1.65, 17.33, 20.41], [1.65, 15.59, 20.98], [3.3, 12.55, 20.98], [1.65, 13.85, 21.56], [3.3, 18.23, 23.12], [3.3, 16.49, 23.7], [1.65, 13.44, 23.7], [0.0, 14.75, 24.27], [1.63, 13.05, 25.8], [1.64, 17.38, 26.53], [3.28, 14.38, 26.38], [1.62, 15.65, 27.16], [3.26, 13.68, 28.35], [3.24, 12.6, 29.96], [1.61, 14.75, 29.24], [3.21, 16.74, 30.43], [1.55, 8.25, 41.09], [3.2, 8.25, 38.87], [1.55, 8.25, 36.49], [3.2, 8.26, 34.14], [1.55, 8.29, 31.98], [1.55, 12.82, 41.09], [3.2, 12.82, 38.87], [1.55, 12.82, 36.49], [3.21, 12.81, 34.17], [1.58, 12.8, 31.98], [3.2, 10.53, 41.09], [1.55, 10.53, 38.87], [3.2, 10.53, 36.49], [1.56, 10.52, 34.1], [3.23, 10.5, 31.54], [1.55, 17.39, 41.09], [3.2, 17.39, 38.87], [1.55, 17.39, 36.49], [3.2, 17.4, 34.08], [1.56, 17.39, 31.72], [3.2, 15.1, 41.09], [1.55, 15.1, 38.87], [3.2, 15.1, 36.49], [1.56, 15.11, 34.13], [3.22, 15.08, 31.81], [1.55, 3.68, 41.09], [3.2, 3.68, 38.87], [1.55, 3.68, 36.49], [3.18, 3.67, 34.18], [1.51, 3.69, 31.92], [3.2, 1.4, 41.09], [1.55, 1.4, 38.87], [3.2, 1.4, 36.49], [1.54, 1.39, 34.08], [3.19, 1.47, 31.77], [3.2, 5.96, 41.09], [1.55, 5.97, 38.87], [3.2, 5.96, 36.49], [1.53, 5.97, 34.14], [3.14, 5.95, 31.79]], "relaxed_positions_A": [[3.3, 0.64, 6.91], [0.0, 5.0, 7.51], [1.65, 1.77, 7.51], [0.0, 3.21, 7.93], [1.65, 1.6, 9.66], [1.65, 5.95, 10.22], [3.3, 2.92, 10.12], [1.65, 4.2, 10.72], [3.3, 2.47, 12.27], [3.3, 0.73, 12.84], [1.65, 3.78, 12.84], [3.3, 5.08, 13.41], [1.65, 3.36, 14.98], [1.65, 1.62, 15.55], [3.3, 4.67, 15.55], [1.65, 5.98, 16.13], [3.3, 4.26, 17.7], [3.3, 2.52, 18.27], [1.65, 5.56, 18.27], [3.3, 0.78, 18.84], [1.65, 5.15, 20.41], [1.65, 3.41, 20.98], [3.3, 0.37, 20.98], [1.65, 1.67, 21.56], [3.3, 6.04, 23.12], [3.3, 4.3, 23.7], [1.65, 1.26, 23.7], [0.0, 2.57, 24.27], [1.64, 0.83, 25.83], [1.64, 5.16, 26.52], [3.29, 2.17, 26.38], [1.64, 3.43, 27.18], [3.29, 1.45, 28.38], [3.25, 18.18, 29.34], [1.64, 2.58, 29.26], [1.55, 5.24, 30.51], [3.3, 6.73, 6.91], [0.0, 11.1, 7.51], [1.65, 7.86, 7.51], [0.0, 9.3, 7.93], [1.65, 7.69, 9.66], [1.65, 12.05, 10.22], [3.3, 9.02, 10.12], [1.65, 10.3, 10.72], [3.3, 8.56, 12.27], [3.3, 6.82, 12.84], [1.65, 9.87, 12.84], [3.3, 11.17, 13.41], [1.65, 9.46, 14.98], [1.65, 7.72, 15.55], [3.3, 10.76, 15.55], [1.65, 12.07, 16.13], [3.3, 10.35, 17.7], [3.3, 8.61, 18.27], [1.65, 11.65, 18.27], [3.3, 6.87, 18.84], [1.65, 11.24, 20.41], [1.65, 9.5, 20.98], [3.3, 6.46, 20.98], [1.65, 7.76, 21.56], [3.3, 12.14, 23.12], [3.3, 10.4, 23.7], [1.65, 7.35, 23.7], [0.0, 8.66, 24.27], [1.66, 6.88, 25.84], [1.67, 11.29, 26.31], [0.02, 8.25, 26.39], [1.68, 9.58, 26.97], [0.03, 7.85, 28.47], [0.93, 6.54, 29.37], [1.68, 9.26, 29.13], [3.31, 10.7, 29.52], [3.3, 12.82, 6.91], [0.0, 17.19, 7.51], [1.65, 13.95, 7.51], [0.0, 15.39, 7.93], [1.65, 13.78, 9.66], [1.65, 18.14, 10.22], [3.3, 15.11, 10.12], [1.65, 16.39, 10.72], [3.3, 14.65, 12.27], [3.3, 12.91, 12.84], [1.65, 15.96, 12.84], [3.3, 17.27, 13.41], [1.65, 15.55, 14.98], [1.65, 13.81, 15.55], [3.3, 16.85, 15.55], [1.65, 18.16, 16.13], [3.3, 16.44, 17.7], [3.3, 14.7, 18.27], [1.65, 17.75, 18.27], [3.3, 12.96, 18.84], [1.65, 17.33, 20.41], [1.65, 15.59, 20.98], [3.3, 12.55, 20.98], [1.65, 13.85, 21.56], [3.3, 18.23, 23.12], [3.3, 16.49, 23.7], [1.65, 13.44, 23.7], [0.0, 14.75, 24.27], [1.64, 13.06, 25.8], [1.64, 17.39, 26.53], [3.28, 14.38, 26.38], [1.63, 15.66, 27.18], [3.27, 13.71, 28.36], [3.24, 12.58, 29.93], [1.61, 14.78, 29.24], [3.22, 16.69, 30.4], [1.55, 8.29, 41.09], [3.2, 8.29, 38.86], [1.55, 8.29, 36.48], [3.19, 8.29, 34.17], [1.52, 8.27, 31.96], [1.55, 12.86, 41.09], [3.2, 12.86, 38.86], [1.55, 12.86, 36.48], [3.21, 12.85, 34.16], [1.58, 12.83, 31.94], [3.2, 10.58, 41.09], [1.55, 10.58, 38.86], [3.2, 10.58, 36.48], [1.55, 10.55, 34.09], [3.22, 10.48, 31.54], [1.55, 17.43, 41.09], [3.2, 17.43, 38.86], [1.55, 17.43, 36.48], [3.21, 17.45, 34.08], [1.56, 17.43, 31.75], [3.2, 15.14, 41.09], [1.55, 15.15, 38.86], [3.2, 15.14, 36.48], [1.56, 15.15, 34.12], [3.22, 15.06, 31.81], [1.55, 3.72, 41.09], [3.2, 3.73, 38.86], [1.55, 3.72, 36.48], [3.19, 3.7, 34.19], [1.53, 3.69, 31.89], [3.2, 1.44, 41.09], [1.55, 1.44, 38.86], [3.2, 1.44, 36.48], [1.55, 1.43, 34.1], [3.2, 1.48, 31.76], [3.2, 6.01, 41.09], [1.55, 6.01, 38.86], [3.2, 6.01, 36.48], [1.53, 6.0, 34.15], [3.16, 5.98, 31.82]], "largest_force_eV_per_A": 0.032}, "notes_on_the_results": {"warnings": ["The Fermi level has reached r²SCAN's own conduction band, whose carriers hold it back, so the barriers are less sure. The edges are read just behind the relaxed atoms.", "The joined cell has rearranged, moving an atom of O in CuInO₂ by 2.0 Å, and another search could end elsewhere."]}, "run_times": ["structure search with the learned potential PET-MAD and D3 (148 atoms): 338 s on 16 vCPUs (AMD EPYC).", "r²SCAN+rVV10 potentials and edges of a bulk crystal in our DFT code (4 atoms): 5 s on 16 vCPUs (AMD EPYC).", "HSE06 band edges of a bulk crystal in our DFT code (4 atoms): 9 s on 16 vCPUs (AMD EPYC).", "r²SCAN+rVV10 relaxation of a slab in our DFT code, 3 runs (40 to 148 atoms): 85 to 782 s each on 16 vCPUs (AMD EPYC).", "r²SCAN+rVV10 single point of a slab in our DFT code, 3 runs (40 to 148 atoms): 29 to 353 s each on 16 vCPUs (AMD EPYC)."]}